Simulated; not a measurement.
{"formula": "ScCo6Si4", "space_group": "P-6m2", "property": "orbital make-up of the electronic states", "method": {"name": "r²SCAN, with Löwdin's projections of the states", "program": "our DFT code", "known_error": "In our tests on 61 crystals, our DFT code and VASP agreed within 0.05 eV on a centre and 1 point on a share nine times in ten, but another choice of orbitals often changes a share by 10 to 60% of itself, and typically moves a centre by 0.1 eV, or by 0.3 for an early metal's d and 0.7 for a metal's p."}, "notes": ["Our DFT code projects the states on free atoms' orbitals, made orthogonal by Löwdin's method, and our own script averages over energy, so counts and shares are approximate.", "A shell's centre is the mean energy of the middle 80% of its filled states, over all its element's atoms, and its marks are the means around their 10% and 90% points. Its count includes its share of the bonds, so a formally empty shell has one too.", "Energies are from the Fermi level, and states are counted down to −12 eV, or −17 for Sc 3d and Si 3p. A shell may have gaps between its marks, so its centre is a mean and needn't be a level. Weight in a distant band can pull a mark far out, and the centre too.", "Densities of states are of both spins, and are converged to about 5%, except beside narrow peaks and in dips. Those at the Fermi level are averaged over about 0.1 eV, so beside a steep edge they take in its tail.", "The rest of the states lies in shells that aren't named, such as most elements' outer s, or in no orbital, as between the atoms. Most metals' empty p shells aren't projected on, so their neighbours' counts and shares take in part of that weight.", "The d shell of Sc is wide enough to take in part of the neighbours' states, so its weight in the filled states and at the Fermi level can be too high.", "The remaining notes are on the crystal's structure and ground state.", "r²SCAN can give a metal moments that are too large, or that the real one lacks, and can choose the wrong order."], "values": {"filled_shells": {"Sc 3d": {"electrons_per_atom": 1.9, "centre_eV": -2.42, "lower_mark_eV": -6.5, "upper_mark_eV": -0.6}, "Co 3d": {"electrons_per_atom": 8.0, "centre_eV": -1.96, "lower_mark_eV": -4.2, "upper_mark_eV": -0.7}, "Si 3p": {"electrons_per_atom": 3.0, "centre_eV": -4.26, "lower_mark_eV": -7.5, "upper_mark_eV": -1.6}}, "states_at_the_fermi_level_per_eV_per_atom": 0.45, "mean_states_per_eV_per_atom_in_ranges_from_the_fermi_level": {"−1.5 to 0 eV": 1.38, "−0.3 to 0 eV": 0.57, "0 to 0.3 eV": 0.39, "0 to 1.5 eV": 0.49}, "shares_at_the_fermi_level_percent": {"Co 3d": 75, "Si 3p": 10, "Sc 3d": 7, "the rest": 8}, "states_at_the_fermi_level_per_eV_per_atom_of_its_element": {"Sc 3d": 0.35, "Co 3d": 0.62, "Si 3p": 0.12}}, "structure": {"cell": {"a": 6.505, "c": 3.519}, "sites": [["Sc", "1a", 0, 0, 0], ["Co", "3j", 0.5345, 0.4655, 0], ["Co", "3k", 0.2036, 0.7964, 0.5], ["Si", "1c", "1/3", "2/3", 0], ["Si", "3k", 0.8034, 0.1966, 0.5]], "relaxed_in": "r²SCAN", "starting_structure": "a guess, made by putting other elements into another crystal's structure, and relaxing or resizing it with learned potentials"}, "ground_state": {"method": "r²SCAN", "program": "our DFT code", "energy_above_hull_meV_per_atom": 0, "magnetic_order": "ferrimagnetic"}, "notes_on_the_results": {"notes": ["Within 1.5 eV of the Fermi level the density of states, per eV and atom and averaged over about 0.1 eV, is highest (2.32) at −0.90 eV. It stays above half of that from −1.63 to −0.63 eV, which reaches beyond those 1.5 eV. Within 1.5 eV of the Fermi level it is lowest (0.31) at +1.05 eV."]}, "run_times": {"this_property": ["Our DFT code, r²SCAN single point with density of states (22 atoms, 7×7×7 k-mesh, 12×12×12 k-mesh for the density of states, spin-polarised): 8.3 min on 16 vCPUs (AMD EPYC)."]}}